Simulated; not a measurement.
{"formula": "ScTlPo2", "space_group": "R-3m", "property": "plasma frequency and Fermi velocity", "method": {"name": "r²SCAN+rVV10", "program": "The DFT code and BoltzTraP2 26.3.1", "known_error": "In our tests on 28 metals, its plasma frequencies missed the measured ones by 13% in the median and were mostly too high, most of all in the magnets Fe and FeSn, at 1.7 and 2.6 times the measured."}, "notes": ["The remaining notes are on the crystal's structure and ground state.", "Nearly all the compounds of Po from which the hull is built are copies of like elements' compounds, so a missing competing phase is likelier than usual."], "caution": "Some of these results are doubtful; see the notes after them.", "structure": {"cell": {"a": 4.334, "c": 24.534}, "sites": [["Sc", "3a", 0, 0, 0], ["Tl", "3b", 0, 0, 0.5], ["Po", "6c", 0, 0, 0.2637]], "relaxed_in": "r²SCAN+rVV10", "starting_structure": "a guess, made by putting other elements into another crystal's structure, with its cell estimated from like compounds, by learned potentials and a fit to DFT's volumes"}, "values": {"plasma_frequency_eV": null, "rms_fermi_velocity_1e5_m_per_s": null, "resistivity_times_mean_free_path_1e-16_ohm_m2": null}, "ground_state": {"method": "r²SCAN+rVV10", "program": "dft", "energy_above_hull_meV_per_atom": 0, "magnetic_order": "none"}, "notes_on_the_results": {"notes": ["BoltzTraP2 interpolated the bands from 438 irreducible k-points. The sums over the Fermi surface are at 300 K, without spin–orbit coupling. The plasma frequency is Drude's, unscreened. All electrons are taken to have one mean free path λ, which isn't calculated. Correlations that make electrons heavier are left out. The figures below failed a check, so they are only a guide, and aren't given as values.", "The plasma frequency is 0.20 eV in the ab plane and 0.26 along c, with a root mean square of 0.22. The root-mean-square velocity is 2.57 × 10⁵ m/s. On their own k-mesh, these sums have 0.010 states per eV and atom at the Fermi level.", "The resistivity times λ is 3100 × 10⁻¹⁶ Ω m² in all directions. A product of over 999 isn't given as a value, since it is only rough, and the k-mesh's noise can make it far too low.", "With under 0.02 states per eV and atom at the Fermi level the sums are unsure, since the k-meshes may miss or misjudge such small pockets of carriers. The valence and conduction bands overlap by next to nothing, if at all, so the number of carriers depends strongly on the temperature.", "The remaining notes are on the crystal's structure and ground state.", "The ground state's bands, in r²SCAN+rVV10, touch or overlap only slightly, and that functional can close a real gap.", "Spin–orbit coupling takes the ground state's density of states at the Fermi level from 0.02 to 0.27 per eV per atom."]}, "run_times": {"this_property": ["r²SCAN+rVV10 single point with band energies, 2 runs (4 atoms, 196 k-points): 11 s (bands at 169 k-points) and 12 s (bands at 66 k-points) on 4 vCPUs.", "r²SCAN+rVV10 single point with band energies, 3 runs (4 atoms, 196 k-points): from 6 s to 11 s (both of those: bands at 320 k-points) on 16 vCPUs (Intel Xeon), summing to 25 s.", "BoltzTraP2, band interpolation and Boltzmann transport, 3 runs (4 atoms, 2 bands): from 2 s (66 irreducible k-points) to 2 s (438 irreducible k-points) on 4 vCPUs (AMD EPYC), summing to 6 s.", "Together these used 8.6 vCPU-minutes."]}}